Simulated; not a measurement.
{"material": "P6₃/mmc Tb(0001) on Fm-3m ZrO₂(111)", "family": "metals on semiconductors and insulators", "design": {"substrate": "ZrO2 Fm-3m", "film": "Tb", "fit": 1}, "method": "One abrupt interface between two stoichiometric slabs in vacuum, at 0 K, with the film strained to the substrate. Indices are on the axes of each space group's standard setting. Each crystal was relaxed beforehand in r²SCAN+rVV10 in VASP. The learned potential PET-MAD ranked its faces and endings, and with D3 chose the arrangement, and but for magnetic metals and some other magnets set the film's thinning and inner displacements and each slab's far face, which DFT holds as they are. r²SCAN+rVV10 in our DFT code (PAW, 480 eV, dipole correction) relaxed up to 6 Å on each side of the interface, and the same atoms of each slab alone, for up to three pairs of endings. The values are those of the pair with the highest work of separation less the cost of its two cuts, which is the potential's less what the bare slabs gain in DFT. Band edges are those of the unstrained bulk crystals in HSE06, plus any spin–orbit shift from r²SCAN in VASP, lined up by the atoms' potentials in each slab's middle, and followed to the interface along any field there.", "check_against_measurements": {"summary": "The barriers were compared with published measurements on 249 pairs, whatever face was measured and with a pair's two barriers related by its measured gap, and were 0.45 eV off for electrons and 0.53 for holes (root mean square), with the largest misses on wide gaps. Their differences between two substrates under one metal beat predicting none, though for electrons only narrowly without the gaps of over 5 eV, but those between two metals on one substrate didn't: they were 0.44 eV off against 0.38, though 70% of those measured at 0.2 eV or more had the right sign. The works were compared with those of 62 pairs, mostly from liquid drops on ceramics or glass and then raised by 28% (the median by which the solid metals' calculated surface energies exceed their liquids' measured surface tensions), and were 0.76 J/m² too high on average, most of all on nitrides, SiC and diamond, and their differences were worse than predicting none (1.04 against 0.54 J/m²). The dipole is unchecked. Where two metals' barriers were calculated to differ by 0.65 eV or more, the measured difference was typically a third of that, so a ranking of metals is the calculation's, and may not hold in real contacts. The 25 electron barriers that were calculated at 0.6 eV or less, with 1.5 eV or more for holes, were 0.5 eV too low on average. About a fifth of the library was added after this comparison: most of its magnets, ordered alloys and semimetals, every crystal of over 24 atoms, and those with Pr, Nd or a noble gas. Eleven electron barriers with those metals, seven of them Cr's, were then 0.77 eV off, or 0.43 without Cr on BN, which was 2.2 eV too low. Three more were stopped unfinished.", "properties": {"electron barrier": {"bar": "missed, with an error in a change of substrate of 0.63 eV, against a bar of 0.40 and 1.31 for predicting no change", "least_change_taken_as_resolved": "0.65 eV"}, "hole barrier": {"bar": "missed, with an error in a change of substrate of 0.80 eV, against a bar of 0.40 and 1.71 for predicting no change", "least_change_taken_as_resolved": "0.8 eV"}}, "failed": {"a barrier's change between two metals on one substrate": "an error of 0.44 eV, against a bar of 0.40 and 0.38 for predicting no change", "work of separation": "an error in a change of 1.04 J/m², against a bar of 0.45 and 0.54 for predicting no change"}}, "known_limit": "Against measurements of liquid metals on crystals with a gap, this method's works of separation did worse than predicting no change. They are those of ideal, clean faces, and can be many times the measured ones, above all on diamond, SiC and nitrides. Where our DFT code holds a lanthanide's 4f shell in the core, it uses pslibrary's PAW files with an added f projector. That projector was set by agreement with VASP, so a repeat in VASP isn't wholly independent. Our DFT code often warns that a k-mesh, which is shifted off Γ, lacks the crystal's symmetry. For 107 bulk crystals with that warning, the HSE06 gaps were within 0.1 eV of VASP's. Its effect on the slabs is untested.", "warnings": ["The 4f electrons of Tb are held in the core, as for a trivalent atom, by pslibrary's PAW files with an added f projector that was set by agreement with VASP.", "Nothing tests how far the two crystals would react in time, or whether this interface could be grown. Other faces, endings or oxygen contents can give very different values."], "substrate": {"formula": "ZrO2", "space_group": "Fm-3m", "lattice_lengths_A": [5.081, 5.081, 5.081], "face": "(111)", "cells_in_the_ending": 1, "outer_planes_before_relaxing": "O, Zr at 0.7 Å, O at 1.5 Å, O at 2.9 Å", "on_the_relaxed_bare_face": "each element's outermost atom lies at a depth of 0.0 Å for O and 0.8 Å for Zr", "hse06_gap_eV": 5.0, "r2scan_rvv10_gap_without_spin_orbit_coupling_eV": 3.89, "spin_orbit_coupling_included": true, "bare_ionisation_energy_eV": 7.88, "bare_electron_affinity_eV": 2.89}, "film": {"formula": "Tb", "space_group": "P6_3/mmc", "lattice_lengths_A": [3.636, 3.636, 5.632], "face": "(0001)", "cells_in_the_ending": 1, "outer_planes_before_relaxing": "Tb, Tb at 2.8 Å", "note": "The lattice lengths are the unstrained crystal's, and the bare levels the strained film's.", "bare_work_function_eV": 3.38}, "fit": "1 cell of Tb(0001) on 1 of ZrO₂(111), with [1-210] along [10-1], in 11.2 Å² and 26 atoms; the film is strained by −1.2% and −1.2% in the plane and +1.0% along its normal", "values": {"electron_barrier_eV": 0.6, "hole_barrier_eV": 4.4, "work_of_separation_J_per_m2": 2.07, "shortest_distance_across_A": 2.22, "interface_dipole_eV": -0.1}, "standard_errors": {}, "definitions": {"electron_barrier_eV": "The substrate's conduction edge less the Fermi level.", "hole_barrier_eV": "The Fermi level less the substrate's valence edge.", "work_of_separation_J_per_m2": "The energy to part the interface into two relaxed slabs, with the film still strained.", "shortest_distance_across_A": "The shortest distance between an atom of the substrate and one of the film.", "interface_dipole_eV": "How far joining raises the film's levels against the substrate's, from where a common vacuum level puts them."}, "search": ["the learned potential PET-MAD, with D3's dispersion, relaxed 32 placings, and has a work of separation of 2.43 J/m² for this one", "ZrO₂ ends, before relaxing and in one cell of its face, in O, Zr at 0.7 Å, O at 1.5 Å, O at 2.9 Å", "Tb ends, before relaxing and in one cell of its face, in Tb, Tb at 2.8 Å", "the potential has no spin, and was given Y in place of Tb"], "other_endings": [], "bonding": "shortest distance across 2.22 Å (Tb–O, the film's atom first); contacts within 1.17 times their covalent radii and 0.7 Å of both atoms' shortest: Tb–O 8.9 per nm² at 2.22 Å", "structure": {"cell_A": [[3.593, 0.0, 0.0], [-1.796, 3.111, 0.0], [0.0, 0.0, 46.08]], "symbols": "O Zr O O Zr O O Zr O O Zr O O Zr O O Zr O O Zr O Tb Tb Tb Tb Tb", "substrate_atoms": 21, "positions_from_the_learned_potential_A": [[0.0, 2.07, 6.64], [1.79, 3.1, 7.44], [1.8, 1.04, 8.18], [1.8, 3.11, 9.58], [1.79, 1.03, 10.33], [0.0, 2.07, 11.06], [1.8, 1.04, 12.53], [0.0, 2.07, 13.26], [-0.0, 0.0, 14.0], [0.0, 2.07, 15.46], [-0.0, 0.0, 16.2], [1.8, 1.04, 16.93], [-0.0, 0.0, 18.4], [1.8, 1.04, 19.13], [0.0, 2.07, 19.86], [1.8, 1.04, 21.36], [-0.0, 2.07, 22.02], [0.0, 0.0, 22.81], [-0.0, 2.08, 24.29], [3.59, 0.01, 24.95], [1.8, 1.04, 25.85], [1.83, 1.03, 39.44], [0.02, 0.0, 36.68], [1.82, 1.04, 33.79], [-1.78, 3.11, 30.9], [1.8, 1.04, 28.05]], "relaxed_positions_A": [[0.0, 2.07, 6.64], [1.79, 3.1, 7.44], [1.8, 1.04, 8.18], [1.8, 3.11, 9.58], [1.79, 1.03, 10.33], [0.0, 2.07, 11.06], [1.8, 1.04, 12.53], [0.0, 2.07, 13.26], [0.0, 0.0, 14.0], [0.0, 2.07, 15.46], [0.0, 0.0, 16.2], [1.8, 1.04, 16.93], [0.0, 0.0, 18.4], [1.8, 1.04, 19.13], [0.0, 2.07, 19.86], [1.8, 1.04, 21.33], [-0.0, 2.07, 22.06], [-0.0, 0.0, 22.79], [-0.0, 2.07, 24.27], [3.59, 0.0, 24.99], [1.79, 1.04, 25.8], [1.86, 0.99, 39.46], [0.05, -0.04, 36.7], [1.84, 1.0, 33.82], [-1.76, 3.07, 31.03], [1.8, 1.04, 28.02]], "largest_force_eV_per_A": 0.057}, "run_times": ["structure search with the learned potential PET-MAD and D3 (26 atoms): 71 s on 16 vCPUs (Intel Xeon).", "r²SCAN+rVV10 potentials and edges of a bulk crystal in our DFT code (3 atoms): 3 s on 16 vCPUs (AMD EPYC).", "HSE06 band edges of a bulk crystal in our DFT code (3 atoms): 7 s on 16 vCPUs (Intel Xeon).", "r²SCAN+rVV10 relaxation of a slab in our DFT code, 3 runs (5 to 26 atoms): 11 to 157 s each on 16 vCPUs (AMD EPYC).", "r²SCAN+rVV10 single point of a slab in our DFT code, 3 runs (5 to 26 atoms): 6 to 27 s each on 16 vCPUs (AMD EPYC)."]}